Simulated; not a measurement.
{"formula": "Ca3NbAs3O", "space_group": "Pnma", "property": "orbital make-up of the electronic states", "method": {"name": "r²SCAN, with Löwdin's projections of the states", "program": "our DFT code", "known_error": "In our tests on 61 crystals, our DFT code and VASP agreed within 0.05 eV on a centre and 1 point on a share nine times in ten, but another choice of orbitals often changes a share by 10 to 60% of itself, and typically moves a centre by 0.1 eV, or by 0.3 for an early metal's d and 0.7 for a metal's p."}, "notes": ["Our DFT code projects the states on free atoms' orbitals, made orthogonal by Löwdin's method, and our own script averages over energy, so counts and shares are approximate.", "A shell's centre is the mean energy of the middle 80% of its filled states, over all its element's atoms, and its marks are the means around their 10% and 90% points. Its count includes its share of the bonds, so a formally empty shell has one too.", "What a shell has below the lowest energy that is counted, as in the 2s bands of N, O and F, is left out, so its count can be short.", "Energies are from the valence-band top, and states are counted down to −12 eV, or −17 for As 4s. A shell may have gaps between its marks, so its centre is a mean and needn't be a level. Weight in a distant band can pull a mark far out, and the centre too.", "The shares of the highest filled and the lowest empty state are means over any states that are degenerate with them. Those within 0.3 eV can differ, since a flatter band nearby can outweigh that state.", "The rest of the states lies in shells that aren't named, such as most elements' outer s, or in no orbital, as between the atoms. Most metals' empty p shells aren't projected on, so their neighbours' counts and shares take in part of that weight.", "The empty d shell of Ca is projected on for the shares, and not for the counts.", "The d shell of Ca is wide enough to take in part of the neighbours' states, so its weight in the filled states can be too high.", "The remaining notes are on the crystal's structure and ground state.", "The gap in r²SCAN is typically 20 to 30% too narrow, by our tests."], "values": {"filled_shells": {"Nb 4d": {"electrons_per_atom": 3.8, "centre_eV": -2.69, "lower_mark_eV": -6.5, "upper_mark_eV": -1.0}, "As 4s": {"electrons_per_atom": 1.7, "centre_eV": -9.6, "lower_mark_eV": -10.0, "upper_mark_eV": -8.5}, "As 4p": {"electrons_per_atom": 4.4, "centre_eV": -1.44, "lower_mark_eV": -2.6, "upper_mark_eV": -0.4}, "O 2p": {"electrons_per_atom": 5.0, "centre_eV": -4.75, "lower_mark_eV": -4.9, "upper_mark_eV": -3.5}}, "shares_within_0.3_eV_of_the_valence_band_top_percent": {"As 4p": 77, "Ca 3d": 14, "Nb 4d": 5, "O 2p": 1, "the rest": 2}, "shares_within_0.3_eV_of_the_conduction_band_bottom_percent": {"Nb 4d": 44, "Ca 3d": 32, "As 4p": 16, "O 2p": 2, "As 4s": 1, "the rest": 6}, "shares_of_the_highest_filled_state_percent": {"As 4p": 87, "Ca 3d": 6, "Nb 4d": 4, "the rest": 3}, "shares_of_the_lowest_empty_state_percent": {"Ca 3d": 40, "Nb 4d": 38, "As 4p": 13, "O 2p": 1, "As 4s": 1, "the rest": 7}}, "structure": {"cell": {"a": 6.113, "b": 10.315, "c": 12.416}, "sites": [["Ca", "4c", 0.2319, 0.25, 0.126], ["Ca", "8d", 0.2491, 0.5426, 0.3748], ["Nb", "4c", 0.1536, 0.25, 0.5509], ["As", "4c", 0.2383, 0.25, 0.3601], ["As", "8d", 0.2378, 0.5411, 0.128], ["O", "4c", 0.3437, 0.25, 0.9437]], "relaxed_in": "r²SCAN", "starting_structure": "a guess, made by putting other elements into another crystal's structure, and relaxing or resizing it with learned potentials"}, "ground_state": {"method": "r²SCAN", "program": "our DFT code", "energy_above_hull_meV_per_atom": 0, "magnetic_order": "none"}, "run_times": {"this_property": ["Our DFT code, r²SCAN single point with density of states, 2 runs (32 atoms, 36 k-points, 270-point k-mesh for the density of states): 65 s to 2.6 min each on 16 vCPUs.", "Of these, the runs added for the analysis of the shells (methods run: r²SCAN) used 42 vCPU-minutes.", "Of these, the runs added for the analysis of the band edges (methods run: r²SCAN) used 17 vCPU-minutes.", "A calculation may also rest on runs that weren't added for it."]}}